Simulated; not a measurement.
{"property": "ideal shear strength", "host": "InP", "host_structure": "zinc-blende", "load": "shear on (1 1 1) along [1 1 -2]", "guest": "Mn on 1 of 8 In sites", "cell": "In7MnP8", "series": ["The ideal strength of zinc-blende InP in shear on (1 1 1) along [1 1 -2], with a guest on 1 of 8 In sites", "The ideal strength of zinc-blende InP in shear on (1 1 1) along [1 1 -2], by its share of Mn on In sites"], "definition": "The crystal's (1 1 1) planes, whose normal is z, are sheared evenly towards [1 1 -2], which is x, with its atoms and the other five stresses relaxed. The guests form an ordered, neutral superlattice, whether or not so much would dissolve. Its planes of guests can set the peak, so a random solution's strength may be quite different. The ideal strength is the first peak of the true stress against the engineering strain, along a path that keeps the cell's periodicity and the symmetry that the load leaves. It is an upper bound for a crystal with no defects, and real ones usually fail far below it.", "method": "r²SCAN, PBEsol and RPBE each relaxed the crystal and followed its own path, in VASP 6.6.1 (a patched build), in a cell of 16 atoms with 216 k-points and Gaussian smearing of 0.1 eV. All values are from plane waves to 600 eV and the PAW datasets In_d_GW, Mn_sv_GW and P_h. Stresses were corrected for the basis's Pulay stress. An optimiser of ours relaxed whatever the load's symmetry leaves free, until what was left should change the stress by about 1% or 0.02 GPa, though a point, even the peak, can be some 6% high where the crystal is about to give way. The highest point was then nudged, within that symmetry, and relaxed again more tightly. A fall of under 2% or 0.1 GPa isn't counted as a peak. The peak is the highest calculated point, so its strain can be off by half a step, and its stress can be about 2% low. HSE06 is a single point at r²SCAN's peak, on 8 k-points. Its stress is the slope of its energy along that path, with r²SCAN's change to the finer mesh added, so it only estimates its own peak. The runs had collinear spin, from a moment on the guest. With no load, the cell was also relaxed from a shake, which found nothing over 0.015 eV lower. It was then relaxed with each unlike bond of the guest pulled open by 1 Å, which found nothing over 0.01 eV lower. The pure host's path, on its own usual k-mesh, was tested near its highest stress, and further back if it was unstable there. The test took the phonons by finite displacements (Phonopy), at the 16 wavevectors of a supercell of 32 atoms with 48 k-points, and long waves in every direction from the elastic constants under that stress. It misses instabilities at other wavevectors, and any that has healed by that strain. Wavevectors are in the conventional cell's reciprocal vectors. Gaps are those on the k-mesh. There is no spin–orbit coupling, zero-point motion or temperature.", "known_errors": "Values of this sort haven't been checked against measurements. In a sample of cases, a finer k-mesh with less smearing moved most peaks by under 1%, but several metals' by up to 7%. Where a curve pauses, the mesh can also decide whether that pause counts as the first peak, and so change the value severalfold. Single points in a second code, our DFT code, on the same structures gave most peak stresses within 2%, and all over 1 GPa within 6%. Where PBEsol's peak was estimated in the same way as HSE06's, as a test, it missed that functional's own by 1% at the median, but by over 10% in a few cases. With free carriers the first slope is less certain than the peak. On the finer mesh with less smearing it rose by 6% with B in Si, though it didn't move with Si in AlN.", "doubts": ["Some of these results are doubtful; see the notes after them."], "peak_stress_GPa": {"r2SCAN": 4.53, "PBEsol": 3.58, "RPBE": 4.15, "HSE06": 5.16}, "agreement": "The methods span 1.58 GPa, or 36% of their mean size.", "strain_at_the_peak_percent": {"r2SCAN": 42.0, "PBEsol": 33.4, "RPBE": 40.3}, "how_the_path_ends": {"r2SCAN, PBEsol and RPBE": "The stress passes through a smooth peak."}, "earlier_instability": "Whether a distortion that the path forbids sets in earlier wasn't tested. In r²SCAN, in the pure host, no tested phonon or long wave is clearly unstable at a strain of 31.5%, where the stress is 96% of its highest.", "pure_host_peak_stress_on_the_same_k_points_GPa": {"r2SCAN": 4.76, "PBEsol": 3.98, "RPBE": 4.41}, "change_from_the_pure_host_percent": {"r2SCAN": -4.8, "PBEsol": -10.0, "RPBE": -5.8}, "agreement_on_the_change": "The methods agree on the sign. They span 5.2 percentage points, or 76% of their mean size.", "unstrained_crystal": {"space_group": "F-43m (216)", "conventional_cell_to_which_the_indices_refer_as_a_mean_over_the_supercell": {"r2SCAN": {"a_ang": 5.857}, "PBEsol": {"a_ang": 5.812}, "RPBE": {"a_ang": 5.956}}, "volume_that_the_guest_adds_good_to_about_1_r2SCAN_ang3": -10.2, "guest_moment_r2SCAN_muB": 3.86, "structure_r2SCAN": {"cell_ang": [[-2.391, 4.142, 6.763], [-2.391, -4.142, 6.763], [4.782, 0.0, 6.763]], "atoms_ang": ["P 0.000 0.000 2.430", "In 2.376 0.000 3.392", "P 2.491 0.000 5.953", "In -1.188 -2.058 3.392", "P -1.246 -2.157 5.953", "In 1.188 -2.058 6.752", "P 1.197 -2.073 9.298", "In -1.188 2.058 3.392", "P -1.246 2.157 5.953", "In 1.188 2.058 6.752", "P 1.197 2.073 9.298", "In -2.376 0.000 6.752", "P -2.394 0.000 9.298", "In 0.000 0.000 10.145", "P 0.000 0.000 12.684", "Mn 0.000 0.000 0.000"]}}, "path_r2SCAN": {"columns": ["strain_percent", "stress_GPa", "energy_meV_per_atom", "volume_change_percent", "strain_along_z_percent", "the_In–P_bond_that_stretches_most_ang", "gap_eV", "moment_muB_per_cell"], "rows": ["0.0 | 0.0 | 0.0 | 0.0 | 0.0 | 2.546 | 0.0 | 4.0", "1.4 | 0.3 | 0.3 | 0.0 | 0.0 | 2.547 | 0.0 | 4.0", "3.5 | 0.71 | 2.0 | 0.0 | 0.0 | 2.55 | 0.0 | 4.0", "7.0 | 1.33 | 7.7 | -0.2 | 0.0 | 2.553 | 0.0 | 4.0", "10.5 | 1.88 | 16.7 | -0.4 | -0.2 | 2.557 | 0.0 | 4.01", "14.0 | 2.38 | 28.7 | -0.7 | -0.3 | 2.561 | 0.0 | 4.03", "17.5 | 2.83 | 43.6 | -1.2 | -0.5 | 2.567 | 0.0 | 4.06", "21.0 | 3.21 | 60.8 | -1.7 | -0.7 | 2.574 | 0.0 | 4.1", "24.5 | 3.54 | 80.3 | -2.3 | -1.0 | 2.581 | 0.0 | 4.12", "28.0 | 3.82 | 101.5 | -3.0 | -1.4 | 2.59 | 0.0 | 4.13", "31.5 | 4.08 | 124.3 | -3.7 | -1.7 | 2.602 | 0.0 | 4.15", "35.0 | 4.3 | 148.4 | -4.6 | -2.1 | 2.614 | 0.0 | 4.16", "38.5 | 4.49 | 173.5 | -5.5 | -2.5 | 2.627 | 0.0 | 4.16", "42.0 | 4.53 | 198.9 | -6.6 | -2.9 | 2.645 | 0.0 | 4.12", "45.5 | 4.37 | 223.4 | -7.9 | -3.1 | 2.673 | 0.0 | 4.07"]}, "path_PBEsol_strain_percent_and_stress_GPa": "0.0 0.0; 1.4 0.28; 3.5 0.67; 7.0 1.26; 10.5 1.78; 14.0 2.24; 17.5 2.63; 21.0 2.98; 24.5 3.23; 28.0 3.43; 31.5 3.56; 33.4 3.58; 35.0 3.58; 36.8 3.46", "path_RPBE_strain_percent_and_stress_GPa": "0.0 0.0; 1.4 0.28; 3.5 0.67; 7.0 1.26; 10.5 1.8; 14.0 2.28; 17.5 2.72; 21.0 3.08; 24.5 3.39; 28.0 3.65; 31.5 3.87; 35.0 4.04; 38.5 4.14; 40.3 4.15; 42.0 4.14; 43.8 4.09; 45.5 3.99", "at_the_highest_stress_r2SCAN": {"space_group": "Cm (8)", "stresses_xx_yy_zz_yz_xz_xy_GPa_tension_positive": [0.0, 0.01, 0.0, 0.0, 4.53, 0.0], "bonds_in_the_cell_with_their_lengths_unstrained_and_here_ang": ["2 In–P: 2.55 to 2.65", "1 Mn–P: 2.43 to 2.52", "2 In–P: 2.55 to 2.64", "1 Mn–P: 2.43 to 2.51", "2 In–P: 2.55 to 2.63", "5 In–P: 2.56 to 2.63", "1 In–P: 2.54 to 2.60", "4 more sets", "6 In–P: 2.55 to 2.54", "2 Mn–P: 2.43 to 2.42", "2 In–P: 2.56 to 2.53"], "structure": {"cell_ang": [[0.667, 4.382, 6.569], [0.667, -4.382, 6.569], [7.188, 0.0, 6.569]], "atoms_ang": ["P 1.155 0.000 2.324", "In 3.589 0.000 3.301", "P 4.781 0.000 5.642", "In 0.338 -2.181 3.387", "P 1.317 -2.290 5.830", "In 3.837 -2.191 6.582", "P 5.098 -2.190 8.906", "In 0.338 2.181 3.387", "P 1.317 2.290 5.830", "In 3.837 2.191 6.582", "P 5.098 2.190 8.906", "In 0.617 0.000 6.638", "P 1.814 0.000 8.979", "In 4.250 0.000 9.867", "P 5.374 0.000 12.207", "Mn -0.154 0.000 0.172"]}}, "gaps_there_on_HSE06's_mesh_eV": {"HSE06": 0.0, "r2SCAN": 0.0}, "notes_on_the_results": {"doubts": ["The peak is far out, so a distortion that the path forbids may well set in much earlier."]}, "run_times": ["r²SCAN relaxation of the crystal, in VASP, 2 runs (2 atoms): 41 to 186 s each on 16 vCPUs (AMD EPYC, Intel Xeon).", "r²SCAN relaxations of the crystal with its guest, in VASP (16 atoms): 3,732 s on 32 vCPUs (AMD EPYC).", "r²SCAN relaxation of the crystal, in VASP (16 atoms): 8,081 s on 32 vCPUs (AMD EPYC).", "r²SCAN relaxations along the path, in VASP, 15 runs (16 atoms): 1,229 to 4,031 s each on 32 vCPUs (AMD EPYC, Intel Xeon).", "r²SCAN relaxations along the path, in VASP, 7 runs (2 atoms): 278 to 1,731 s each on 16 vCPUs (AMD EPYC, Intel Xeon).", "r²SCAN phonons and stiffness of the unstrained crystal, in VASP (32 atoms): 2,566 s on 32 vCPUs (AMD EPYC).", "r²SCAN phonons and stiffness of the strained crystal, in VASP (32 atoms): 9,819 s on 32 vCPUs (Intel Xeon).", "HSE06 single point at the peak, in VASP (16 atoms): 4,957 s on 32 vCPUs (Intel Xeon).", "r²SCAN single point at the peak, in VASP (16 atoms): 159 s on 32 vCPUs (Intel Xeon).", "PBEsol relaxation of the crystal, in VASP (16 atoms): 557 s on 32 vCPUs (AMD EPYC).", "PBEsol relaxations along the path, in VASP, 9 runs (16 atoms): 1,425 to 9,738 s each on 32 vCPUs (AMD EPYC).", "PBEsol relaxation of the crystal, in VASP (2 atoms): 33 s on 16 vCPUs (AMD EPYC).", "PBEsol relaxations along the path, in VASP (2 atoms): 707 s on 16 vCPUs (AMD EPYC).", "RPBE relaxation of the crystal, in VASP (16 atoms): 654 s on 32 vCPUs (AMD EPYC).", "RPBE relaxations along the path, in VASP, 11 runs (16 atoms): 1,340 to 3,687 s each on 32 vCPUs (AMD EPYC, Intel Xeon).", "RPBE relaxation of the crystal, in VASP (2 atoms): 25 s on 16 vCPUs (Intel Xeon).", "RPBE relaxations along the path, in VASP (2 atoms): 771 s on 16 vCPUs (AMD EPYC)."]}